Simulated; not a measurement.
{"material": "R3m BaTiO₃(11-20) on I-42d CuAlS₂(101)", "family": "junctions of semiconductors and insulators", "design": {"substrate": "CuAlS2", "film": "BaTiO3 R3m", "fit": 1}, "method": "One abrupt interface between two stoichiometric slabs in vacuum, at 0 K, with the film strained to the substrate. Indices are on the axes of each space group's standard setting. Each crystal was relaxed beforehand in r²SCAN+rVV10 in VASP. The learned potential PET-MAD ranked its faces and endings, and with D3 chose the arrangement, and but for magnetic metals and some other magnets set the film's thinning and inner displacements and each slab's far face, which DFT holds as they are. r²SCAN+rVV10 in our DFT code (PAW, 480 eV, dipole correction) relaxed up to 6 Å on each side of the interface, and the same atoms of each slab alone, for up to three pairs of endings. The values are those of the pair with the highest work of separation less the cost of its two cuts, which is the potential's less what the bare slabs gain in DFT. Band edges are those of the unstrained bulk crystals in HSE06, plus any spin–orbit shift from r²SCAN in VASP, lined up by the atoms' potentials in each slab's middle, and followed to the interface along any field there.", "check_against_measurements": {"summary": "The valence offsets were compared with published measurements on 103 pairs, whatever face was measured, and the conduction offsets on 40, many of them derived from measured gaps. They were 0.91 and 0.93 eV off (root mean square). Half of the valence offsets were within 0.38 eV, but 19 missed by over 1 eV, and the worst by 3.9 eV. Sorted afterwards, those with a face that is said to be made neutral by a partly filled plane, or with a warning of a field, did no better than predicting no change, and those with a gap of over 6 eV were about 1.2 eV off. The work and the dipole are unchecked. About a fifth of the library was added after this comparison: most of its magnets, ordered alloys and semimetals, every crystal of over 24 atoms, and those with Pr, Nd or a noble gas.", "properties": {"valence offset": {"bar": "missed, with a mean error in a change of 0.92 eV, against a bar of 0.35 and 1.76 for predicting no change", "least_change_taken_as_resolved": "0.95 eV"}, "conduction offset": {"bar": "missed, with a mean error in a change of 0.70 eV, against a bar of 0.35 and 1.42 for predicting no change", "least_change_taken_as_resolved": "0.95 eV"}}}, "known_limit": "Our DFT code often warns that a k-mesh, which is shifted off Γ, lacks the crystal's symmetry. For 107 bulk crystals with that warning, the HSE06 gaps were within 0.1 eV of VASP's. Its effect on the slabs is untested.", "warnings": ["Nothing tests how far the two crystals would react in time, or whether this interface could be grown. Other faces, endings or oxygen contents can give very different values."], "caution": "Some of these results are doubtful; see the notes after them.", "substrate": {"formula": "CuAlS2", "space_group": "I-42d", "lattice_lengths_A": [5.277, 5.277, 10.446], "face": "(101)", "cells_in_the_ending": 1, "outer_planes_before_relaxing": "S, Al at 0.6 Å, S at 1.1 Å, Al at 1.7 Å", "on_the_relaxed_bare_face": "each element's outermost atom lies at a depth of 0.0 Å for S, 1.2 Å for Al and 2.8 Å for Cu", "hse06_gap_eV": 3.14, "r2scan_rvv10_gap_without_spin_orbit_coupling_eV": 2.24, "spin_orbit_coupling_included": true, "bare_ionisation_energy_eV": 6.51, "bare_electron_affinity_eV": 3.37}, "film": {"formula": "BaTiO3", "space_group": "R3m", "lattice_lengths_A": [5.654, 5.654, 6.944], "face": "(11-20)", "cells_in_the_ending": 1, "outer_planes_before_relaxing": "O, BaTiO at 1.4 Å, O₂ at 2.8 Å (the cut goes through a plane of O₂, and leaves it partly filled, with O)", "on_the_relaxed_bare_face": "each element's outermost atom lies at a depth of 0.0 Å for O, 1.1 Å for Ba and 1.2 Å for Ti", "note": "The lattice lengths are the unstrained crystal's, and the bare levels the strained film's.", "hse06_gap_eV": 3.67, "r2scan_rvv10_gap_without_spin_orbit_coupling_eV": 2.6, "spin_orbit_coupling_included": true, "bare_ionisation_energy_eV": 6.99, "bare_electron_affinity_eV": 3.33}, "fit": "4 cells of BaTiO₃(11-20) on 3 of CuAlS₂(101), with [1-10-4] along [1-3-1], in 92.6 Å² and 236 atoms; the film is strained by +3.3% and −1.1% in the plane and +0.8% along its normal", "values": {"valence_offset_eV": -2.81, "conduction_offset_eV": -2.28, "work_of_separation_J_per_m2": 1.4, "shortest_distance_across_A": 1.77, "interface_dipole_eV": -2.33, "alignment": "staggered (type II), with the lower conduction edge in BaTiO₃ and the higher valence edge in CuAlS₂"}, "standard_errors": {"valence_offset_eV": 0.2, "conduction_offset_eV": 0.2, "interface_dipole_eV": 0.2}, "definitions": {"valence_offset_eV": "The film's valence edge less the substrate's.", "conduction_offset_eV": "The film's conduction edge less the substrate's.", "work_of_separation_J_per_m2": "The energy to part the interface into two relaxed slabs, with the film still strained.", "shortest_distance_across_A": "The shortest distance between an atom of the substrate and one of the film.", "interface_dipole_eV": "How far joining raises the film's levels against the substrate's, from where a common vacuum level puts them.", "standard_errors": "Rough allowances for tied endings, a field in a slab, charge in r²SCAN's bands or a semimetal's gap on the k-mesh. They aren't statistical, and leave out the method's own error."}, "search": ["the learned potential PET-MAD, with D3's dispersion, relaxed 64 placings of 2 pairs of endings, and has a work of separation of 1.49 J/m² for this one", "CuAlS₂ ends, before relaxing and in one cell of its face, in S, Al at 0.6 Å, S at 1.1 Å, Al at 1.7 Å", "BaTiO₃ ends, before relaxing and in one cell of its face, in O, BaTiO at 1.4 Å, O₂ at 2.8 Å (the cut goes through a plane of O₂, and leaves it partly filled, with O)"], "other_endings": ["in the same DFT with CuAlS₂ ending in Cu, S at 0.6 Å, Cu at 1.2 Å, S at 1.8 Å, which ranks 0.59 J/m² behind: valence offset −2.00 eV, conduction offset −1.47 eV, dipole −1.25 eV and work of separation 0.81 J/m², with a bare ionisation energy of 6.24 eV for CuAlS₂ and O–Cu nearest across (its joined cell's furthest atom, of Cu, moved 0.65 Å)"], "bonding": "shortest distance across 1.77 Å (O–Al, the film's atom first); contacts within 1.17 times their covalent radii and 0.7 Å of both atoms' shortest: O–Al 3.2 per nm² at 1.77–1.78 Å, Ti–S 2.2 per nm² at 2.78–2.89 Å, Ba–S 6.5 per nm² at 3.07–3.40 Å", "structure": {"cell_A": [[7.916, 5.852, 0.0], [-7.916, 5.852, 0.0], [0.0, 0.0, 51.84]], "symbols": "Cu S Cu S Al S Al S Cu S Cu S Al S Al S Cu S Cu S Al S Al S Cu S Cu S Al S Al S Cu S Cu S Al S Al S Cu S Cu S Al S Al S Cu S Cu S Al S Al S Cu S Cu S Al S Al S Cu S Cu S Al S Al S Cu S Cu S Al S Al S Cu S Cu S Al S Al S Cu S Cu S Al S Al S O Ba Ti O O O Ba Ti O O O Ba Ti O O O Ba Ti O O O Ba Ti O O O Ba Ti O O O Ba Ti O O O Ba Ti O O O Ba Ti O O O Ba Ti O O O Ba Ti O O O Ba Ti O O O Ba Ti O O O Ba Ti O O O Ba Ti O O O Ba Ti O O O Ba Ti O O O Ba Ti O O O Ba Ti O O O Ba Ti O O O Ba Ti O O O Ba Ti O O O Ba Ti O O O Ba Ti O O O Ba Ti O O O Ba Ti O O O Ba Ti O O O Ba Ti O O", "substrate_atoms": 96, "positions_from_the_learned_potential_A": [[2.54, 8.54, 7.29], [0.99, 9.83, 6.68], [-5.6, 5.25, 7.92], [-1.21, 7.38, 8.22], [0.09, 9.24, 8.62], [-3.89, 5.11, 9.34], [2.63, 6.91, 9.92], [1.31, 8.65, 10.48], [-5.28, 4.57, 11.08], [-1.35, 6.33, 11.67], [-0.0, 8.09, 12.26], [-3.96, 4.01, 12.88], [-0.0, 11.61, 13.44], [1.35, 7.52, 14.03], [2.64, 9.28, 14.62], [-6.6, 5.17, 15.18], [-0.0, 6.94, 15.8], [3.92, 8.71, 16.38], [-0.0, 10.47, 16.97], [1.32, 6.39, 17.59], [2.64, 8.13, 18.15], [1.35, 9.89, 18.74], [-5.27, 5.81, 19.32], [-1.33, 7.54, 19.9], [-0.02, 9.32, 20.5], [-3.91, 5.29, 21.01], [2.65, 7.01, 21.67], [1.36, 8.82, 22.22], [-5.25, 4.73, 22.74], [-1.09, 6.54, 23.48], [0.19, 8.31, 24.09], [-3.82, 4.31, 24.35], [-2.74, 8.54, 7.29], [3.62, 3.98, 6.68], [4.95, 5.25, 7.92], [1.43, 1.53, 8.22], [2.72, 3.39, 8.62], [6.67, 5.11, 9.34], [-2.65, 6.91, 9.92], [-3.97, 8.65, 10.48], [5.28, 4.57, 11.08], [-6.63, 6.33, 11.67], [2.64, 2.23, 12.26], [-1.32, 9.86, 12.88], [2.64, 5.75, 13.44], [-3.92, 7.52, 14.03], [-2.64, 9.28, 14.62], [3.96, 5.17, 15.18], [-5.28, 6.94, 15.8], [-1.35, 8.71, 16.38], [2.64, 4.61, 16.97], [-3.96, 6.39, 17.59], [-2.64, 8.13, 18.15], [3.99, 4.04, 18.74], [5.26, 5.81, 19.34], [1.34, 1.71, 19.87], [2.74, 3.41, 20.6], [6.5, 5.18, 21.1], [-2.58, 7.03, 21.8], [-4.03, 8.67, 22.49], [5.2, 4.64, 22.9], [-6.72, 6.32, 23.31], [2.25, 2.29, 24.08], [-1.38, 9.96, 24.63], [-0.1, 2.68, 7.29], [-1.65, 3.98, 6.68], [-0.33, 5.25, 7.92], [4.07, 7.38, 8.22], [-2.55, 3.39, 8.62], [1.39, 5.11, 9.34], [-0.01, 1.06, 9.92], [-1.33, 2.8, 10.48], [-0.0, 4.57, 11.08], [3.92, 6.33, 11.67], [-2.64, 2.23, 12.26], [1.32, 4.01, 12.88], [-2.64, 5.75, 13.44], [-1.28, 1.66, 14.03], [-0.0, 3.42, 14.62], [-1.32, 5.17, 15.18], [5.28, 6.94, 15.8], [1.28, 2.85, 16.38], [-2.64, 4.61, 16.97], [6.6, 6.39, 17.59], [-0.0, 2.28, 18.15], [-1.28, 4.04, 18.74], [0.01, 5.8, 19.34], [3.99, 7.59, 19.88], [-2.57, 3.47, 20.57], [1.37, 5.21, 21.04], [-0.09, 1.12, 21.55], [-1.21, 2.96, 22.34], [0.09, 4.78, 22.85], [3.99, 6.47, 23.44], [-2.69, 2.42, 23.99], [1.51, 4.37, 24.55], [1.7, 7.32, 45.16], [-0.28, 5.9, 44.07], [1.7, 8.58, 43.98], [-0.28, 9.03, 44.05], [1.71, 7.5, 42.53], [-6.21, 4.65, 42.62], [-0.29, 8.87, 41.15], [-6.26, 5.82, 41.2], [-0.26, 6.03, 41.19], [-6.2, 4.6, 39.79], [1.71, 7.53, 39.72], [-0.3, 5.91, 38.33], [1.64, 8.74, 38.33], [-0.24, 8.96, 38.33], [1.71, 7.53, 36.94], [-6.21, 4.6, 36.87], [-0.3, 8.84, 35.48], [-6.28, 5.81, 35.48], [-0.24, 6.03, 35.48], [-6.2, 4.6, 34.09], [1.71, 7.53, 34.02], [-0.3, 5.91, 32.63], [1.64, 8.74, 32.63], [-0.24, 8.96, 32.63], [1.7, 7.52, 31.23], [1.7, 10.44, 31.11], [-0.34, 8.87, 29.84], [-6.29, 5.86, 29.77], [-0.23, 6.02, 29.74], [-6.23, 4.62, 28.27], [1.67, 7.43, 28.24], [-0.3, 5.92, 26.78], [1.53, 8.8, 27.11], [-0.3, 9.05, 27.2], [1.31, 8.02, 25.43], [-2.26, 7.32, 45.16], [-4.24, 5.9, 44.07], [-2.26, 8.58, 43.98], [3.68, 3.18, 44.05], [-2.25, 7.5, 42.53], [5.66, 4.65, 42.62], [3.67, 3.02, 41.15], [5.62, 5.82, 41.2], [-4.21, 6.03, 41.19], [5.67, 4.6, 39.79], [-2.25, 7.53, 39.72], [-4.26, 5.91, 38.33], [-2.32, 8.74, 38.33], [3.72, 3.11, 38.33], [-2.25, 7.53, 36.94], [5.67, 4.6, 36.87], [3.66, 2.99, 35.48], [5.6, 5.81, 35.48], [-4.2, 6.03, 35.48], [5.67, 4.6, 34.09], [-2.25, 7.53, 34.02], [-4.26, 5.91, 32.63], [-2.32, 8.74, 32.63], [3.72, 3.11, 32.63], [-2.25, 7.47, 31.27], [5.67, 4.58, 31.11], [3.69, 3.03, 29.82], [5.59, 5.86, 29.74], [-4.2, 5.99, 29.76], [5.68, 4.78, 28.3], [-2.28, 7.55, 28.53], [-4.25, 5.95, 26.92], [-2.31, 8.69, 26.98], [3.77, 3.33, 27.02], [-2.33, 7.32, 25.95], [5.66, 7.32, 45.16], [3.67, 5.9, 44.07], [-2.26, 2.73, 43.98], [-4.23, 3.18, 44.05], [5.66, 7.5, 42.53], [-2.26, 4.65, 42.62], [3.67, 8.87, 41.15], [-2.3, 5.82, 41.2], [3.7, 6.03, 41.19], [-2.25, 4.6, 39.79], [-2.25, 1.68, 39.72], [3.66, 5.91, 38.33], [-2.32, 2.88, 38.33], [-4.2, 3.11, 38.33], [-2.25, 1.68, 36.94], [-2.25, 4.6, 36.87], [3.66, 8.84, 35.48], [-2.32, 5.81, 35.48], [3.72, 6.03, 35.48], [-2.25, 4.6, 34.09], [-2.25, 1.68, 34.02], [3.66, 5.91, 32.63], [-2.32, 2.88, 32.63], [-4.2, 3.11, 32.63], [-2.25, 1.67, 31.25], [-2.24, 4.59, 31.09], [3.63, 8.88, 29.86], [-2.31, 5.91, 29.76], [3.68, 6.08, 29.76], [-2.22, 4.63, 28.24], [-2.23, 1.67, 28.38], [3.67, 5.98, 26.71], [-2.38, 2.96, 27.17], [3.69, 8.91, 27.1], [-2.13, 1.97, 25.59], [1.7, 1.47, 45.16], [7.63, 5.9, 44.07], [1.7, 2.73, 43.98], [-0.28, 3.18, 44.05], [1.71, 1.65, 42.53], [1.7, 4.65, 42.62], [-0.29, 3.02, 41.15], [1.66, 5.82, 41.2], [7.66, 6.03, 41.19], [1.71, 4.6, 39.79], [1.71, 1.68, 39.72], [7.61, 5.91, 38.33], [1.64, 2.88, 38.33], [-0.24, 3.11, 38.33], [1.71, 1.68, 36.94], [1.71, 4.6, 36.87], [-0.3, 2.99, 35.48], [1.64, 5.81, 35.48], [-0.24, 0.18, 35.48], [1.71, 4.6, 34.09], [1.71, 1.68, 34.02], [7.61, 5.91, 32.63], [1.64, 2.88, 32.63], [-0.24, 3.11, 32.63], [1.72, 1.65, 31.24], [1.71, 4.58, 31.11], [-0.29, 3.04, 29.84], [1.66, 5.83, 29.75], [-0.22, 0.21, 29.75], [1.76, 4.64, 28.29], [1.77, 1.68, 28.39], [-0.26, 0.27, 26.74], [1.7, 2.97, 27.11], [-0.16, 3.13, 27.07], [2.04, 1.74, 25.74]], "relaxed_positions_A": [[2.54, 8.54, 7.29], [0.99, 9.83, 6.68], [-5.6, 5.25, 7.92], [-1.21, 7.38, 8.22], [0.09, 9.24, 8.62], [-3.89, 5.11, 9.34], [2.63, 6.91, 9.92], [1.31, 8.65, 10.48], [-5.28, 4.57, 11.08], [-1.35, 6.33, 11.67], [0.0, 8.09, 12.26], [-3.96, 4.01, 12.88], [0.0, 11.61, 13.44], [1.35, 7.52, 14.03], [2.64, 9.28, 14.62], [-6.6, 5.17, 15.18], [0.0, 6.94, 15.8], [3.92, 8.71, 16.38], [0.0, 10.47, 16.97], [1.32, 6.39, 17.59], [2.64, 8.13, 18.15], [1.35, 9.89, 18.74], [-5.27, 5.81, 19.31], [-1.33, 7.54, 19.91], [-0.02, 9.32, 20.48], [-3.92, 5.28, 21.03], [2.64, 7.0, 21.66], [1.36, 8.82, 22.24], [-5.25, 4.74, 22.74], [-1.11, 6.53, 23.51], [0.2, 8.29, 24.08], [-3.87, 4.25, 24.4], [-2.74, 8.54, 7.29], [3.62, 3.98, 6.68], [4.95, 5.25, 7.92], [1.43, 1.53, 8.22], [2.72, 3.39, 8.62], [6.67, 5.11, 9.34], [-2.65, 6.91, 9.92], [-3.97, 8.65, 10.48], [5.28, 4.57, 11.08], [-6.63, 6.33, 11.67], [2.64, 2.23, 12.26], [-1.32, 9.86, 12.88], [2.64, 5.75, 13.44], [-3.92, 7.52, 14.03], [-2.64, 9.28, 14.62], [3.96, 5.17, 15.18], [-5.28, 6.94, 15.8], [-1.35, 8.71, 16.38], [2.64, 4.61, 16.97], [-3.96, 6.39, 17.59], [-2.64, 8.13, 18.15], [3.99, 4.04, 18.74], [5.27, 5.81, 19.33], [1.32, 1.7, 19.88], [2.72, 3.41, 20.58], [6.49, 5.17, 21.11], [-2.59, 7.02, 21.79], [-4.04, 8.66, 22.5], [5.19, 4.63, 22.89], [-6.73, 6.31, 23.35], [2.25, 2.29, 24.07], [-1.39, 9.93, 24.65], [-0.1, 2.68, 7.29], [-1.65, 3.98, 6.68], [-0.33, 5.25, 7.92], [4.07, 7.38, 8.22], [-2.55, 3.39, 8.62], [1.39, 5.11, 9.34], [-0.01, 1.06, 9.92], [-1.33, 2.8, 10.48], [-0.0, 4.57, 11.08], [3.92, 6.33, 11.67], [-2.64, 2.23, 12.26], [1.32, 4.01, 12.88], [-2.64, 5.75, 13.44], [-1.28, 1.66, 14.03], [0.0, 3.42, 14.62], [-1.32, 5.17, 15.18], [5.28, 6.94, 15.8], [1.28, 2.85, 16.38], [-2.64, 4.61, 16.97], [6.6, 6.39, 17.59], [0.0, 2.28, 18.15], [-1.28, 4.04, 18.74], [0.0, 5.8, 19.33], [3.98, 7.58, 19.89], [-2.57, 3.47, 20.56], [1.35, 5.21, 21.05], [-0.09, 1.11, 21.57], [-1.22, 2.96, 22.36], [0.07, 4.79, 22.85], [3.98, 6.45, 23.44], [-2.69, 2.39, 23.98], [1.49, 4.37, 24.58], [1.7, 7.35, 45.14], [-0.29, 5.93, 44.06], [1.69, 8.61, 43.96], [-0.28, 9.06, 44.04], [1.7, 7.53, 42.51], [-6.22, 4.68, 42.6], [-0.3, 8.9, 41.13], [-6.26, 5.86, 41.18], [-0.26, 6.06, 41.18], [-6.21, 4.63, 39.78], [1.71, 7.56, 39.71], [-0.31, 5.95, 38.31], [1.64, 8.77, 38.31], [-0.24, 8.99, 38.31], [1.71, 7.56, 36.93], [-6.21, 4.64, 36.86], [-0.31, 8.87, 35.46], [-6.28, 5.84, 35.46], [-0.24, 6.06, 35.47], [-6.21, 4.63, 34.08], [1.71, 7.56, 34.01], [-0.31, 5.95, 32.62], [1.64, 8.77, 32.62], [-0.24, 8.99, 32.62], [1.69, 7.54, 31.23], [1.7, 10.46, 31.12], [-0.34, 8.89, 29.83], [-6.29, 5.87, 29.75], [-0.24, 6.03, 29.75], [-6.23, 4.64, 28.28], [1.66, 7.43, 28.26], [-0.32, 5.92, 26.76], [1.55, 8.79, 27.1], [-0.29, 9.06, 27.21], [1.3, 7.98, 25.45], [-2.26, 7.35, 45.14], [-4.25, 5.93, 44.06], [-2.26, 8.61, 43.96], [3.68, 3.21, 44.04], [-2.26, 7.53, 42.51], [5.66, 4.68, 42.6], [3.66, 3.05, 41.13], [5.61, 5.86, 41.18], [-4.22, 6.06, 41.18], [5.67, 4.63, 39.78], [-2.25, 7.56, 39.71], [-4.26, 5.95, 38.31], [-2.32, 8.77, 38.31], [3.71, 3.14, 38.31], [-2.25, 7.56, 36.93], [5.66, 4.64, 36.86], [3.65, 3.02, 35.46], [5.59, 5.84, 35.46], [-4.2, 6.06, 35.47], [5.67, 4.63, 34.08], [-2.25, 7.56, 34.01], [-4.26, 5.95, 32.62], [-2.32, 8.77, 32.62], [3.71, 3.14, 32.62], [-2.26, 7.5, 31.27], [5.66, 4.6, 31.12], [3.69, 3.05, 29.8], [5.59, 5.87, 29.72], [-4.21, 6.01, 29.76], [5.67, 4.78, 28.3], [-2.28, 7.55, 28.53], [-4.26, 5.96, 26.93], [-2.31, 8.71, 26.97], [3.76, 3.33, 27.04], [-2.35, 7.33, 25.97], [5.65, 7.35, 45.14], [3.67, 5.93, 44.06], [-2.26, 2.76, 43.96], [-4.24, 3.21, 44.04], [5.66, 7.53, 42.51], [-2.26, 4.68, 42.6], [3.66, 8.9, 41.13], [-2.3, 5.86, 41.18], [3.7, 6.06, 41.18], [-2.25, 4.63, 39.78], [-2.25, 1.71, 39.71], [3.65, 5.95, 38.31], [-2.32, 2.92, 38.31], [-4.2, 3.14, 38.31], [-2.25, 1.71, 36.93], [-2.25, 4.64, 36.86], [3.65, 8.87, 35.46], [-2.32, 5.84, 35.46], [3.71, 6.06, 35.47], [-2.25, 4.63, 34.08], [-2.25, 1.71, 34.01], [3.65, 5.95, 32.62], [-2.32, 2.92, 32.62], [-4.2, 3.14, 32.62], [-2.25, 1.7, 31.25], [-2.24, 4.61, 31.11], [3.64, 8.89, 29.85], [-2.31, 5.92, 29.74], [3.68, 6.09, 29.76], [-2.23, 4.63, 28.25], [-2.22, 1.67, 28.4], [3.65, 5.99, 26.65], [-2.37, 2.95, 27.16], [3.68, 8.9, 27.14], [-2.14, 1.94, 25.61], [1.7, 1.5, 45.14], [7.63, 5.93, 44.06], [1.69, 2.76, 43.96], [-0.28, 3.21, 44.04], [1.7, 1.68, 42.51], [1.7, 4.68, 42.6], [-0.3, 3.05, 41.13], [1.65, 5.86, 41.18], [7.66, 6.06, 41.18], [1.71, 4.63, 39.78], [1.71, 1.71, 39.71], [7.61, 5.95, 38.31], [1.64, 2.92, 38.31], [-0.24, 3.14, 38.31], [1.71, 1.71, 36.93], [1.71, 4.64, 36.86], [-0.31, 3.02, 35.46], [1.64, 5.84, 35.46], [-0.24, 0.21, 35.47], [1.71, 4.63, 34.08], [1.71, 1.71, 34.01], [7.61, 5.95, 32.62], [1.64, 2.92, 32.62], [-0.24, 3.14, 32.62], [1.71, 1.67, 31.25], [1.71, 4.61, 31.11], [-0.29, 3.05, 29.83], [1.66, 5.84, 29.73], [-0.23, 0.23, 29.77], [1.74, 4.65, 28.29], [1.75, 1.69, 28.4], [-0.26, 0.27, 26.69], [1.68, 2.97, 27.1], [-0.19, 3.13, 27.08], [2.05, 1.74, 25.75]], "largest_force_eV_per_A": 0.013}, "notes_on_the_results": {"warnings": ["In the slab of BaTiO₃, the elements' potentials have shifted from the bulk's by amounts that differ by 0.45 eV, and their mean places its edges.", "BaTiO₃'s bare levels, and so the dipole, are those of its partly filled plane, and may be far from a real surface's. So may the line-up, where the crystals hardly bond.", "In r²SCAN's narrower gaps the two crystals' bands overlap, so charge that passes between them may make the offsets too small."]}, "run_times": ["structure search with the learned potential PET-MAD and D3 (236 atoms): 707 s on 16 vCPUs (AMD EPYC).", "r²SCAN+rVV10 potentials and edges of a bulk crystal in our DFT code, 2 runs (5 to 8 atoms): 6 to 8 s each on 16 vCPUs (AMD EPYC, Intel Xeon).", "HSE06 band edges of a bulk crystal in our DFT code, 2 runs (5 to 8 atoms): 6 to 15 s each on 16 vCPUs (AMD EPYC).", "r²SCAN+rVV10 relaxation of a slab in our DFT code, 5 runs (96 to 236 atoms): 98 to 1,855 s each on 16 vCPUs (Intel Xeon).", "r²SCAN+rVV10 single point of a slab in our DFT code, 5 runs (96 to 236 atoms): 41 to 456 s each on 16 vCPUs (Intel Xeon)."]}